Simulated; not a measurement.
{"material": "P4₂/mnm TaO₂(110) on I4/mmm Sr₂ZnN₂(001)", "family": "metals on semiconductors and insulators", "design": {"substrate": "Sr2ZnN2", "film": "TaO2", "fit": 1}, "method": "One abrupt interface between two stoichiometric slabs in vacuum, at 0 K, with the film strained to the substrate. Indices are on the axes of each space group's standard setting. Each crystal was relaxed beforehand in r²SCAN+rVV10 in VASP. The learned potential PET-MAD ranked its faces and endings, and with D3 chose the arrangement, and but for magnetic metals and some other magnets set the film's thinning and inner displacements and each slab's far face, which DFT holds as they are. r²SCAN+rVV10 in our DFT code (PAW, 480 eV, dipole correction) relaxed up to 6 Å on each side of the interface, and the same atoms of each slab alone, for up to three pairs of endings. The values are those of the pair with the highest work of separation less the cost of its two cuts, which is the potential's less what the bare slabs gain in DFT. Band edges are those of the unstrained bulk crystals in HSE06, plus any spin–orbit shift from r²SCAN in VASP, lined up by the atoms' potentials in each slab's middle, and followed to the interface along any field there.", "check_against_measurements": {"summary": "The barriers were compared with published measurements on 249 pairs, whatever face was measured and with a pair's two barriers related by its measured gap, and were 0.45 eV off for electrons and 0.53 for holes (root mean square), with the largest misses on wide gaps. Their differences between two substrates under one metal beat predicting none, though for electrons only narrowly without the gaps of over 5 eV, but those between two metals on one substrate didn't: they were 0.44 eV off against 0.38, though 70% of those measured at 0.2 eV or more had the right sign. The works were compared with those of 62 pairs, mostly from liquid drops on ceramics or glass and then raised by 28% (the median by which the solid metals' calculated surface energies exceed their liquids' measured surface tensions), and were 0.76 J/m² too high on average, most of all on nitrides, SiC and diamond, and their differences were worse than predicting none (1.04 against 0.54 J/m²). The dipole is unchecked. Where two metals' barriers were calculated to differ by 0.65 eV or more, the measured difference was typically a third of that, so a ranking of metals is the calculation's, and may not hold in real contacts. The 25 electron barriers that were calculated at 0.6 eV or less, with 1.5 eV or more for holes, were 0.5 eV too low on average. About a fifth of the library was added after this comparison: most of its magnets, ordered alloys and semimetals, every crystal of over 24 atoms, and those with Pr, Nd or a noble gas. Eleven electron barriers with those metals, seven of them Cr's, were then 0.77 eV off, or 0.43 without Cr on BN, which was 2.2 eV too low. Three more were stopped unfinished.", "properties": {"electron barrier": {"bar": "missed, with an error in a change of substrate of 0.63 eV, against a bar of 0.40 and 1.31 for predicting no change", "least_change_taken_as_resolved": "0.65 eV"}, "hole barrier": {"bar": "missed, with an error in a change of substrate of 0.80 eV, against a bar of 0.40 and 1.71 for predicting no change", "least_change_taken_as_resolved": "0.8 eV"}}, "failed": {"a barrier's change between two metals on one substrate": "an error of 0.44 eV, against a bar of 0.40 and 0.38 for predicting no change", "work of separation": "an error in a change of 1.04 J/m², against a bar of 0.45 and 0.54 for predicting no change"}}, "known_limit": "Against measurements of liquid metals on crystals with a gap, this method's works of separation did worse than predicting no change. They are those of ideal, clean faces, and can be many times the measured ones, above all on diamond, SiC and nitrides. Our DFT code often warns that a k-mesh, which is shifted off Γ, lacks the crystal's symmetry. For 107 bulk crystals with that warning, the HSE06 gaps were within 0.1 eV of VASP's. Its effect on the slabs is untested.", "warnings": ["Nothing tests how far the two crystals would react in time, or whether this interface could be grown. Other faces, endings or oxygen contents can give very different values."], "caution": "Some of these results are doubtful; see the notes after them.", "substrate": {"formula": "Sr2ZnN2", "space_group": "I4/mmm", "lattice_lengths_A": [3.841, 3.841, 12.784], "face": "(001)", "cells_in_the_ending": 1, "outer_planes_before_relaxing": "SrN, Zn at 2.0 Å", "on_the_relaxed_bare_face": "each element's outermost atom lies at a depth of 0.0 Å for Sr, 0.2 Å for N and 2.1 Å for Zn", "hse06_gap_eV": 1.62, "r2scan_rvv10_gap_without_spin_orbit_coupling_eV": 1.08, "spin_orbit_coupling_included": true, "bare_ionisation_energy_eV": 2.22, "bare_electron_affinity_eV": 0.6}, "film": {"formula": "TaO2", "space_group": "P4_2/mnm", "lattice_lengths_A": [4.948, 4.948, 2.853], "face": "(110)", "cells_in_the_ending": 1, "outer_planes_before_relaxing": "O, Ta₂O₂ at 1.5 Å", "on_the_relaxed_bare_face": "each element's outermost atom lies at a depth of 0.0 Å for O and 1.1 Å for Ta", "note": "The lattice lengths are the unstrained crystal's, and the bare levels the strained film's.", "bare_work_function_eV": 4.72}, "fit": "3 cells of TaO₂(110) on 4 of Sr₂ZnN₂(001), with [1-11] along [010], in 59.0 Å² and 152 atoms; the film is strained by +3.6% and −4.9% in the plane and +0.1% along its normal", "values": {"electron_barrier_eV": 1.25, "hole_barrier_eV": 0.37, "work_of_separation_J_per_m2": 0.86, "shortest_distance_across_A": 2.55, "interface_dipole_eV": 2.87}, "standard_errors": {"electron_barrier_eV": 0.2, "hole_barrier_eV": 0.2, "interface_dipole_eV": 0.2}, "definitions": {"electron_barrier_eV": "The substrate's conduction edge less the Fermi level.", "hole_barrier_eV": "The Fermi level less the substrate's valence edge.", "work_of_separation_J_per_m2": "The energy to part the interface into two relaxed slabs, with the film still strained.", "shortest_distance_across_A": "The shortest distance between an atom of the substrate and one of the film.", "interface_dipole_eV": "How far joining raises the film's levels against the substrate's, from where a common vacuum level puts them.", "standard_errors": "Rough allowances for tied endings, a field in a slab, charge in r²SCAN's bands or a semimetal's gap on the k-mesh. They aren't statistical, and leave out the method's own error."}, "search": ["the learned potential PET-MAD, with D3's dispersion, relaxed 32 placings, and has a work of separation of 0.88 J/m² for this one", "Sr₂ZnN₂ ends, before relaxing and in one cell of its face, in SrN, Zn at 2.0 Å", "TaO₂ ends, before relaxing and in one cell of its face, in O, Ta₂O₂ at 1.5 Å"], "other_endings": [], "bonding": "shortest distance across 2.55 Å (O–Sr, the film's atom first); contacts within 1.17 times their covalent radii and 0.7 Å of both atoms' shortest: O–Sr 8.5 per nm² at 2.55–2.89 Å, Ta–Sr 3.4 per nm² at 3.69–3.85 Å", "structure": {"cell_A": [[-7.682, 0.0, 0.0], [-3.841, -7.682, 0.0], [0.0, 0.0, 51.84]], "symbols": "Sr N Zn N Sr Sr N Zn N Sr Sr N Zn N Sr Sr N Zn N Sr Sr N Zn N Sr Sr N Zn N Sr Sr N Zn N Sr Sr N Zn N Sr Sr N Zn N Sr Sr N Zn N Sr Sr N Zn N Sr Sr N Zn N Sr Sr N Zn N Sr Sr N Zn N Sr Sr N Zn N Sr Sr N Zn N Sr O Ta Ta O O O O Ta Ta O O O O Ta Ta O O O O Ta Ta O O O O Ta Ta O O O O Ta Ta O O O O Ta Ta O O O O Ta Ta O O O O Ta Ta O O O O Ta Ta O O O O Ta Ta O O O O Ta Ta O O O", "substrate_atoms": 80, "positions_from_the_learned_potential_A": [[-7.68, -7.68, 6.53], [-5.76, -1.92, 6.82], [-5.76, -1.92, 8.64], [-5.76, -1.92, 10.47], [-3.85, -0.0, 10.65], [-5.76, -1.92, 12.99], [-3.84, -0.0, 13.19], [-3.84, -0.0, 15.01], [-3.84, -0.0, 16.84], [-5.76, -1.92, 17.04], [-3.84, -0.0, 19.38], [-5.76, -1.92, 19.58], [-5.76, -1.92, 21.41], [-5.76, -1.92, 23.23], [-3.84, -0.0, 23.43], [-5.76, -1.92, 25.81], [-7.68, -7.68, 25.88], [-7.72, -3.86, 27.71], [-7.77, -3.87, 29.49], [-5.82, -2.03, 30.01], [-11.52, -7.68, 6.53], [-1.92, -1.92, 6.82], [-1.92, -1.92, 8.64], [-1.92, -1.92, 10.47], [-0.0, -0.0, 10.65], [-1.92, -1.92, 12.99], [-0.0, -0.0, 13.19], [-0.0, -0.0, 15.01], [-0.0, -0.0, 16.84], [-1.92, -1.92, 17.04], [-0.0, -0.0, 19.38], [-1.92, -1.92, 19.58], [-1.92, -1.92, 21.41], [-1.92, -1.92, 23.23], [-0.0, -0.0, 23.43], [-1.92, -1.92, 25.81], [-0.0, -0.0, 26.03], [-3.83, -3.86, 27.7], [-3.83, -3.9, 29.47], [-2.0, -2.02, 30.11], [-3.84, -3.84, 6.53], [-5.76, -5.76, 6.82], [-5.76, -5.76, 8.64], [-5.76, -5.76, 10.47], [-3.85, -3.84, 10.65], [-5.76, -5.76, 12.99], [-3.84, -3.84, 13.19], [-3.84, -3.84, 15.01], [-3.84, -3.84, 16.84], [-5.76, -5.76, 17.04], [-3.84, -3.84, 19.38], [-5.76, -5.76, 19.58], [-5.76, -5.76, 21.41], [-5.76, -5.76, 23.23], [-3.84, -3.84, 23.43], [-5.76, -5.77, 25.81], [-3.84, -3.84, 25.88], [-3.83, -0.02, 27.7], [-3.84, -0.04, 29.48], [-5.74, -5.72, 30.06], [-7.68, -3.84, 6.53], [-9.6, -5.76, 6.82], [-9.6, -5.76, 8.64], [-9.6, -5.76, 10.47], [-7.69, -3.84, 10.65], [-9.6, -5.76, 12.99], [-7.68, -3.84, 13.19], [-7.68, -3.84, 15.01], [-7.68, -3.84, 16.84], [-9.6, -5.76, 17.04], [-7.68, -3.84, 19.38], [-9.6, -5.76, 19.58], [-9.6, -5.76, 21.41], [-9.6, -5.76, 23.23], [-7.68, -3.84, 23.43], [-9.6, -5.77, 25.8], [-7.68, -3.84, 25.89], [-3.86, -7.65, 27.88], [-3.86, -7.63, 29.69], [-9.53, -5.78, 30.0], [-0.06, -0.03, 45.31], [-7.1, -6.44, 43.71], [-0.69, -1.32, 44.06], [-2.63, -0.6, 44.17], [-8.99, -7.16, 44.21], [-0.04, -0.04, 42.56], [-7.11, -6.43, 41.86], [-0.06, -0.03, 40.42], [-3.9, -0.03, 40.33], [-9.61, -7.06, 40.48], [-2.03, -0.67, 40.49], [-7.1, -6.43, 38.89], [-0.05, -0.03, 38.39], [-7.21, -6.54, 36.83], [-0.68, -1.26, 36.85], [-2.57, -0.69, 36.94], [-9.17, -7.02, 36.81], [-3.92, -7.67, 35.3], [-6.94, -6.72, 34.85], [-7.69, -0.29, 33.28], [-3.73, -0.23, 33.26], [-9.65, -6.97, 33.11], [-1.94, -1.02, 33.13], [-7.1, -6.4, 32.21], [-1.34, -2.59, 45.31], [-4.54, -1.32, 43.71], [-1.97, -3.88, 44.06], [-3.91, -3.16, 44.17], [-6.43, -2.03, 44.21], [-1.32, -2.6, 42.56], [-4.54, -1.3, 41.86], [-1.34, -2.59, 40.42], [-5.18, -2.59, 40.33], [-7.05, -1.94, 40.48], [-3.31, -3.23, 40.49], [-4.54, -1.31, 38.89], [-1.33, -2.59, 38.39], [-4.54, -1.28, 36.84], [-9.53, -3.85, 36.98], [-3.73, -3.16, 37.0], [-6.54, -2.01, 36.86], [-1.4, -2.63, 35.43], [-4.59, -1.33, 34.8], [-8.59, -2.83, 33.56], [-5.86, -2.43, 33.49], [-7.42, -1.87, 32.09], [-2.4, -3.89, 32.38], [-4.57, -1.48, 32.18], [-2.62, -5.15, 45.31], [-5.82, -3.88, 43.71], [-3.25, -6.44, 44.06], [-5.19, -5.72, 44.17], [-7.71, -4.6, 44.21], [-2.61, -5.16, 42.56], [-5.82, -3.87, 41.86], [-2.62, -5.15, 40.42], [-6.46, -5.15, 40.33], [-8.33, -4.5, 40.48], [-4.59, -5.79, 40.49], [-5.82, -3.87, 38.89], [-2.61, -5.15, 38.39], [-5.64, -3.76, 36.91], [-3.41, -6.51, 36.88], [-5.27, -5.74, 36.93], [-7.63, -4.55, 36.86], [-2.79, -5.03, 35.56], [-5.55, -3.87, 34.92], [-2.67, -5.25, 33.63], [-6.49, -5.04, 33.55], [-8.38, -4.79, 34.02], [-4.48, -5.92, 33.38], [-5.71, -3.96, 32.16]], "relaxed_positions_A": [[-7.68, -7.68, 6.53], [-5.76, -1.92, 6.82], [-5.76, -1.92, 8.64], [-5.76, -1.92, 10.47], [-3.85, -0.0, 10.65], [-5.76, -1.92, 12.99], [-3.84, 0.0, 13.19], [-3.84, 0.0, 15.01], [-3.84, 0.0, 16.84], [-5.76, -1.92, 17.04], [-3.84, 0.0, 19.38], [-5.76, -1.92, 19.58], [-5.76, -1.92, 21.41], [-5.76, -1.92, 23.23], [-3.84, 0.0, 23.43], [-5.77, -1.92, 25.8], [-7.68, -7.68, 25.89], [-7.74, -3.86, 27.76], [-7.77, -3.88, 29.55], [-5.82, -2.03, 30.01], [-11.52, -7.68, 6.53], [-1.92, -1.92, 6.82], [-1.92, -1.92, 8.64], [-1.92, -1.92, 10.47], [-0.0, -0.0, 10.65], [-1.92, -1.92, 12.99], [0.0, 0.0, 13.19], [0.0, 0.0, 15.01], [0.0, 0.0, 16.84], [-1.92, -1.92, 17.04], [0.0, 0.0, 19.38], [-1.92, -1.92, 19.58], [-1.92, -1.92, 21.41], [-1.92, -1.92, 23.23], [0.0, 0.0, 23.43], [-1.92, -1.92, 25.8], [-0.0, -0.0, 26.06], [-3.82, -3.87, 27.73], [-3.82, -3.88, 29.52], [-2.04, -1.98, 30.07], [-3.84, -3.84, 6.53], [-5.76, -5.76, 6.82], [-5.76, -5.76, 8.64], [-5.76, -5.76, 10.47], [-3.85, -3.84, 10.65], [-5.76, -5.76, 12.99], [-3.84, -3.84, 13.19], [-3.84, -3.84, 15.01], [-3.84, -3.84, 16.84], [-5.76, -5.76, 17.04], [-3.84, -3.84, 19.38], [-5.76, -5.76, 19.58], [-5.76, -5.76, 21.41], [-5.76, -5.76, 23.23], [-3.84, -3.84, 23.43], [-5.77, -5.76, 25.8], [-3.84, -3.84, 25.91], [-3.83, -0.02, 27.71], [-3.85, -0.05, 29.49], [-5.74, -5.7, 30.03], [-7.68, -3.84, 6.53], [-9.6, -5.76, 6.82], [-9.6, -5.76, 8.64], [-9.6, -5.76, 10.47], [-7.69, -3.84, 10.65], [-9.6, -5.76, 12.99], [-7.68, -3.84, 13.19], [-7.68, -3.84, 15.01], [-7.68, -3.84, 16.84], [-9.6, -5.76, 17.04], [-7.68, -3.84, 19.38], [-9.6, -5.76, 19.58], [-9.6, -5.76, 21.41], [-9.6, -5.76, 23.23], [-7.68, -3.84, 23.43], [-9.61, -5.77, 25.79], [-7.69, -3.84, 25.93], [-3.86, -7.65, 27.9], [-3.85, -7.62, 29.73], [-9.5, -5.84, 29.96], [-0.01, -0.02, 45.31], [-7.06, -6.43, 43.72], [-0.64, -1.3, 44.06], [-2.59, -0.59, 44.18], [-8.95, -7.14, 44.21], [-0.0, -0.02, 42.56], [-7.06, -6.41, 41.87], [-0.01, -0.01, 40.42], [-3.86, -0.02, 40.34], [-9.57, -7.05, 40.48], [-1.98, -0.66, 40.49], [-7.05, -6.42, 38.9], [-0.01, -0.02, 38.39], [-7.18, -6.56, 36.84], [-0.65, -1.25, 36.85], [-2.52, -0.67, 36.91], [-9.14, -7.03, 36.82], [-3.88, -7.68, 35.3], [-6.97, -6.66, 34.8], [-7.63, -0.27, 33.33], [-3.66, -0.18, 33.24], [-9.6, -6.93, 33.09], [-1.92, -1.0, 33.08], [-7.02, -6.37, 32.17], [-1.29, -2.58, 45.31], [-4.5, -1.31, 43.72], [-1.92, -3.86, 44.06], [-3.87, -3.15, 44.18], [-6.39, -2.02, 44.21], [-1.28, -2.58, 42.56], [-4.5, -1.29, 41.87], [-1.3, -2.58, 40.42], [-5.14, -2.58, 40.34], [-7.01, -1.93, 40.48], [-3.26, -3.22, 40.49], [-4.49, -1.3, 38.9], [-1.29, -2.58, 38.39], [-4.5, -1.28, 36.84], [-9.48, -3.8, 36.97], [-3.68, -3.19, 36.96], [-6.5, -1.97, 36.84], [-1.33, -2.61, 35.38], [-4.52, -1.27, 34.74], [-8.59, -2.81, 33.48], [-5.78, -2.31, 33.48], [-7.43, -1.9, 32.12], [-2.65, -3.68, 32.68], [-4.59, -1.41, 32.15], [-2.57, -5.14, 45.31], [-5.78, -3.87, 43.72], [-3.21, -6.43, 44.06], [-5.15, -5.71, 44.18], [-7.67, -4.58, 44.21], [-2.56, -5.15, 42.56], [-5.78, -3.85, 41.87], [-2.58, -5.14, 40.42], [-6.42, -5.14, 40.34], [-8.29, -4.49, 40.48], [-4.54, -5.78, 40.49], [-5.77, -3.86, 38.9], [-2.57, -5.14, 38.39], [-5.61, -3.71, 36.9], [-3.38, -6.51, 36.9], [-5.22, -5.71, 36.87], [-7.6, -4.56, 36.8], [-2.68, -5.07, 35.54], [-5.53, -3.82, 34.87], [-2.73, -5.27, 33.66], [-6.47, -5.01, 33.53], [-8.38, -4.75, 33.77], [-4.53, -5.92, 33.43], [-5.69, -3.91, 32.2]], "largest_force_eV_per_A": 0.079}, "notes_on_the_results": {"warnings": ["Alone, the slab of Sr₂ZnN₂ has states deep in its gap, as a face that isn't fully reconstructed does. Its bare levels, the dipole and the work may therefore be far from a real surface's, and so may the line-up where the crystals hardly bond.", "The Fermi level has reached r²SCAN's own valence band, whose carriers hold it back, so the barriers are less sure. The edges are read just behind the relaxed atoms.", "The joined cell has rearranged, moving an atom of O in TaO₂ by 1.3 Å, and another search could end elsewhere.", "Alone, the slab of TaO₂ has rearranged, moving an atom of O by 1.3 Å, much as in the joined cell. Its bare levels are that slab's, and the work is measured against it."]}, "run_times": ["structure search with the learned potential PET-MAD and D3 (152 atoms): 195 s on 16 vCPUs (Intel Xeon).", "r²SCAN+rVV10 potentials and edges of a bulk crystal in our DFT code (5 atoms): 4 s on 16 vCPUs (AMD EPYC).", "HSE06 band edges of a bulk crystal in our DFT code (5 atoms): 6 s on 16 vCPUs (AMD EPYC).", "r²SCAN+rVV10 relaxation of a slab in our DFT code, 3 runs (72 to 152 atoms): 81 to 1,538 s each on 16 vCPUs (Intel Xeon).", "r²SCAN+rVV10 single point of a slab in our DFT code (152 atoms): 349 s on 60 vCPUs (Intel Xeon).", "r²SCAN+rVV10 single point of a slab in our DFT code, 2 runs (72 to 80 atoms): 88 to 177 s each on 16 vCPUs (Intel Xeon)."]}